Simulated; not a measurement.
{"series": "Reactions with SiH2Cl2 in the gas: silylation, by its H–SiHCl2, at a precursor's CH3", "what_changes": "the precursor, which may be a fragment of one or the product of its earlier exchanges, and may never have been made", "about": "These values are gathered from the members' own records, and the series may have further members that aren't given here. A pair of members is compared in the methods that have both. The methods disagree on it if two put it in opposite orders, each by more than any stated margin, and it's otherwise too close to tell if one is within that margin. Signs are counted likewise. A percentage is null where the mean size is within the margin. Agreement between methods doesn't show that they're right.", "quantities": [{"quantity": "the reaction's enthalpy at 298 K, in kJ/mol", "methods_and_checks": ["Single points in def2-TZVPD in PySCF, on ωB97X-D3(BJ) structures (or in a few cases ωB97X-V's) that the learned potential OrbMol-v2 proposed, with harmonic thermal terms. Each is one reaction of free molecules in the gas, which was listed by rule, and the pair may react faster in another way. Against measurements on small molecules, ωB97M-V missed three of our five marks. Its reaction enthalpies are off by 7 kJ/mol on average (8%) in 27 cases with no transition metal, which passed, and by 20 (24%) in 14 with one, which missed. Its 16 rates of abstraction are off threefold on average, which passed. Its 12 other rates are off twentyfold, and their changes between like cases by 106%, which missed. The worst are its only two of transition metals: Ti(NMe2)4 with NH3 is ten million times too slow, for no known reason, and Fe(CO)4 with H2, which changes spin, 20,000 times too fast. Its 20 activation energies are off by 7 kJ/mol (42%), which missed. In that order CCSD(T), which lacks that Ti case, is off by 6%, 16%, elevenfold, eightfold and 21%. Four more cases have no calculated rate. Nearly all the rates are of silanes and germanes, and none is of Mo, W, Ru, Rh or Ir, nor of an exchange between centres, a silylation, an addition to an oxo or a transfer of O."], "members": [{"member": "Al(CH3)2Cl + SiH2Cl2 → Al(SiHCl2)(CH3)Cl + CH4", "ωB97M-V": 7.9, "PW6B95-D3(BJ)": -4.7, "PBE0-D3(BJ)": -8.4, "r²SCAN-D4": -0.5}, {"member": "Al(CH3)3 + SiH2Cl2 → Al(SiHCl2)(CH3)2 + CH4", "ωB97M-V": -1.8, "PW6B95-D3(BJ)": -13.8, "PBE0-D3(BJ)": -17.9, "r²SCAN-D4": -9.9}, {"member": "AlH(CH3)2 + SiH2Cl2 → AlH(SiHCl2)(CH3) + CH4", "ωB97M-V": 1.7, "PW6B95-D3(BJ)": -10.2, "PBE0-D3(BJ)": -14.2, "r²SCAN-D4": -6.4}, {"member": "Ga(CH3)3 + SiH2Cl2 → Ga(SiHCl2)(CH3)2 + CH4", "ωB97M-V": -27.1, "PW6B95-D3(BJ)": -36.0, "PBE0-D3(BJ)": -38.2, "r²SCAN-D4": -33.8}, {"member": "In(CH3)3 + SiH2Cl2 → In(SiHCl2)(CH3)2 + CH4", "ωB97M-V": -50.0, "PW6B95-D3(BJ)": -58.7, "PBE0-D3(BJ)": -60.6, "r²SCAN-D4": -56.0}, {"member": "Pt(CH3)2(cod) + SiH2Cl2 → Pt(SiHCl2)(CH3)(cod) + CH4 (cod is 1,5-cyclooctadiene, C8H12)", "ωB97M-V": -130.5, "PW6B95-D3(BJ)": -134.0, "PBE0-D3(BJ)": -130.9, "r²SCAN-D4": -123.5}, {"member": "Pt(MeCp)(CH3)3 + SiH2Cl2 → Pt(SiHCl2)(MeCp)(CH3)2 + CH4 (MeCp is methylcyclopentadienyl, C6H7)", "note": "Its own record has doubts.", "ωB97M-V": -156.8, "PW6B95-D3(BJ)": -158.2, "PBE0-D3(BJ)": -159.2, "r²SCAN-D4": -151.4}, {"member": "Ti(CH3)Cl3 + SiH2Cl2 → Ti(SiHCl2)Cl3 + CH4", "ωB97M-V": 0.0, "PW6B95-D3(BJ)": -7.5, "PBE0-D3(BJ)": -6.6, "r²SCAN-D4": 3.3}], "agreement": {"margin": 4.0, "all methods": {"on_each_member's_sign": {"agree": 4, "disagree": 1, "too_close_to_tell": 3}, "on_each_pair's_order": {"agree": 24, "disagree": 0, "too_close_to_tell": 4}}, "PW6B95-D3(BJ) against ωB97M-V": {"on_each_member's_sign": {"agree": 4, "disagree": 1, "too_close_to_tell": 3}, "on_each_pair's_order": {"agree": 24, "disagree": 0, "too_close_to_tell": 4}, "mean_difference": -8.31, "mean_absolute_difference_as_percent_of_the_mean_size": 17.7, "mean_absolute_difference_in_changes_between_members_as_percent_of_their_mean_size": 6.8}, "PBE0-D3(BJ) against ωB97M-V": {"on_each_member's_sign": {"agree": 4, "disagree": 1, "too_close_to_tell": 3}, "on_each_pair's_order": {"agree": 24, "disagree": 0, "too_close_to_tell": 4}, "mean_difference": -9.92, "mean_absolute_difference_as_percent_of_the_mean_size": 21.1, "mean_absolute_difference_in_changes_between_members_as_percent_of_their_mean_size": 10.5}, "r²SCAN-D4 against ωB97M-V": {"on_each_member's_sign": {"agree": 4, "disagree": 0, "too_close_to_tell": 4}, "on_each_pair's_order": {"agree": 24, "disagree": 0, "too_close_to_tell": 4}, "mean_difference": -2.7, "mean_absolute_difference_as_percent_of_the_mean_size": 14.1, "mean_absolute_difference_in_changes_between_members_as_percent_of_their_mean_size": 10.6}}}, {"quantity": "the enthalpy of the fastest path's highest saddle over the free reactants at 298 K, in kJ/mol", "methods_and_checks": ["Single points in def2-TZVPD in PySCF, on ωB97X-D3(BJ) structures (or in a few cases ωB97X-V's) that the learned potential OrbMol-v2 proposed, with harmonic thermal terms. Each is one reaction of free molecules in the gas, which was listed by rule, and the pair may react faster in another way. Against measurements on small molecules, ωB97M-V missed three of our five marks. Its reaction enthalpies are off by 7 kJ/mol on average (8%) in 27 cases with no transition metal, which passed, and by 20 (24%) in 14 with one, which missed. Its 16 rates of abstraction are off threefold on average, which passed. Its 12 other rates are off twentyfold, and their changes between like cases by 106%, which missed. The worst are its only two of transition metals: Ti(NMe2)4 with NH3 is ten million times too slow, for no known reason, and Fe(CO)4 with H2, which changes spin, 20,000 times too fast. Its 20 activation energies are off by 7 kJ/mol (42%), which missed. In that order CCSD(T), which lacks that Ti case, is off by 6%, 16%, elevenfold, eightfold and 21%. Four more cases have no calculated rate. Nearly all the rates are of silanes and germanes, and none is of Mo, W, Ru, Rh or Ir, nor of an exchange between centres, a silylation, an addition to an oxo or a transfer of O."], "members": [{"member": "Al(CH3)2Cl + SiH2Cl2 → Al(SiHCl2)(CH3)Cl + CH4", "ωB97M-V": 148.4, "PW6B95-D3(BJ)": 132.4, "PBE0-D3(BJ)": 114.9, "r²SCAN-D4": 114.3}, {"member": "Al(CH3)3 + SiH2Cl2 → Al(SiHCl2)(CH3)2 + CH4", "ωB97M-V": 128.7, "PW6B95-D3(BJ)": 113.2, "PBE0-D3(BJ)": 96.3, "r²SCAN-D4": 96.0}, {"member": "AlH(CH3)2 + SiH2Cl2 → AlH(SiHCl2)(CH3) + CH4", "ωB97M-V": 131.1, "PW6B95-D3(BJ)": 115.2, "PBE0-D3(BJ)": 98.4, "r²SCAN-D4": 97.5}, {"member": "Ga(CH3)3 + SiH2Cl2 → Ga(SiHCl2)(CH3)2 + CH4", "ωB97M-V": 142.2, "PW6B95-D3(BJ)": 129.9, "PBE0-D3(BJ)": 112.9, "r²SCAN-D4": 109.7}, {"member": "In(CH3)3 + SiH2Cl2 → In(SiHCl2)(CH3)2 + CH4", "ωB97M-V": 145.8, "PW6B95-D3(BJ)": 133.7, "PBE0-D3(BJ)": 119.4, "r²SCAN-D4": 116.5}, {"member": "Pt(CH3)2(cod) + SiH2Cl2 → Pt(SiHCl2)(CH3)(cod) + CH4 (cod is 1,5-cyclooctadiene, C8H12)", "ωB97M-V": 44.2, "PW6B95-D3(BJ)": 46.6, "PBE0-D3(BJ)": 37.2, "r²SCAN-D4": 45.7}, {"member": "Ti(CH3)Cl3 + SiH2Cl2 → Ti(SiHCl2)Cl3 + CH4", "ωB97M-V": 116.1, "PW6B95-D3(BJ)": 102.8, "PBE0-D3(BJ)": 89.9, "r²SCAN-D4": 97.4}], "agreement": {"margin": 4.0, "all methods": {"on_each_member's_sign": {"agree": 7, "disagree": 0}, "on_each_pair's_order": {"agree": 15, "disagree": 0, "too_close_to_tell": 6}}, "PW6B95-D3(BJ) against ωB97M-V": {"on_each_member's_sign": {"agree": 7, "disagree": 0}, "on_each_pair's_order": {"agree": 17, "disagree": 0, "too_close_to_tell": 4}, "mean_difference": -11.8, "mean_absolute_difference_as_percent_of_the_mean_size": 10.2, "mean_absolute_difference_in_changes_between_members_as_percent_of_their_mean_size": 17.1}, "PBE0-D3(BJ) against ωB97M-V": {"on_each_member's_sign": {"agree": 7, "disagree": 0}, "on_each_pair's_order": {"agree": 17, "disagree": 0, "too_close_to_tell": 4}, "mean_difference": -26.8, "mean_absolute_difference_as_percent_of_the_mean_size": 21.9, "mean_absolute_difference_in_changes_between_members_as_percent_of_their_mean_size": 25.6}, "r²SCAN-D4 against ωB97M-V": {"on_each_member's_sign": {"agree": 7, "disagree": 0}, "on_each_pair's_order": {"agree": 16, "disagree": 0, "too_close_to_tell": 5}, "mean_difference": -25.6, "mean_absolute_difference_as_percent_of_the_mean_size": 21.3, "mean_absolute_difference_in_changes_between_members_as_percent_of_their_mean_size": 36.3}}}]}